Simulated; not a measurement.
{"formula": "FrGaO2", "space_group": "Ima2", "property": "band gap", "method": {"name": "HSE06, without phonons or spin–orbit coupling, but for the values that name the coupling", "program": "dft", "known_error": "In our tests on crystals other than halides to which it gave 4 to 6 eV, HSE06 missed 14 measured band gaps by 0.4 eV on average, nearly always too narrow, and 28 edges of absorption by as much, either way."}, "notes": ["The change that spin–orbit coupling makes to the gap is from HSE06 made self-consistent with it.", "The remaining notes are on the crystal's structure and ground state.", "Nearly all the compounds of Fr from which the hull is built are copies of like elements' compounds, so a missing competing phase is likelier than usual."], "values": {"band_gap_eV": 4.51, "gap_type": "direct", "valence_top_at": "Γ", "conduction_bottom_at": "Γ", "least_direct_gap_eV": 4.51, "band_gap_with_spin_orbit_eV": 4.46, "least_direct_gap_with_spin_orbit_eV": 4.46}, "structure": {"cell": {"a": 5.963, "b": 8.435, "c": 5.906}, "sites": [["Fr", "4b", 0.25, 0.1257, 0], ["Ga", "4b", 0.25, 0.6258, 0.0013], ["O", "4a", 0, 0, 0.5411], ["O", "4b", 0.25, 0.7136, 0.7146]], "relaxed_in": "r²SCAN", "starting_structure": "a guess, made by putting other elements into another crystal's structure, with its cell estimated from like compounds, by learned potentials and a fit to DFT's volumes"}, "ground_state": {"method": "r²SCAN", "program": "dft", "energy_above_hull_meV_per_atom": 0, "band_gap_eV": 3.54, "band_gap_with_spin_orbit_eV": 3.54, "magnetic_order": "none"}, "notes_on_the_results": {"notes": ["The remaining notes are on the crystal's structure and ground state.", "The crystal's relaxation began in space group Pna2_1 with 16 atoms in the primitive cell, and ended within 0.03 Å of the higher symmetry of space group Ima2."]}, "run_times": {"this_property": ["HSE06 single point with band energies, 2 runs (8 atoms): 8 s (3×3×3 k-mesh, bands at 1 k-point) and 17 s (48 k-points, bands at 5 k-points) on 16 vCPUs (Intel Xeon).", "HSE06+SOC single point with band energies (8 atoms, 3×3×3 k-mesh, bands at 1 k-point): 1.8 min on 32 vCPUs (Intel Xeon).", "Together these used 63 vCPU-minutes."]}}